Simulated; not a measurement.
{"material": "F-43m BAs(110) on P-4m2 InGaAs₂(112) [zincblende (110)]", "family": "junctions of semiconductors and insulators", "design": {"substrate": "InGaAs2", "film": "BAs", "fit": 1}, "method": "One abrupt interface between two stoichiometric slabs in vacuum, at 0 K, with the film strained to the substrate. Indices are on the axes of each space group's standard setting. Each crystal was relaxed beforehand in r²SCAN+rVV10 in VASP. The learned potential PET-MAD ranked its faces and endings, and with D3 chose the arrangement, and but for magnetic metals and some other magnets set the film's thinning and inner displacements and each slab's far face, which DFT holds as they are. r²SCAN+rVV10 in our DFT code (PAW, 480 eV, dipole correction) relaxed up to 6 Å on each side of the interface, and the same atoms of each slab alone, for up to three pairs of endings. The values are those of the pair with the highest work of separation less the cost of its two cuts, which is the potential's less what the bare slabs gain in DFT. Band edges are those of the unstrained bulk crystals in HSE06, plus any spin–orbit shift from r²SCAN in VASP, lined up by the atoms' potentials in each slab's middle, and followed to the interface along any field there.", "check_against_measurements": {"summary": "The valence offsets were compared with published measurements on 103 pairs, whatever face was measured, and the conduction offsets on 40, many of them derived from measured gaps. They were 0.91 and 0.93 eV off (root mean square). Half of the valence offsets were within 0.38 eV, but 19 missed by over 1 eV, and the worst by 3.9 eV. Sorted afterwards, those with a face that is said to be made neutral by a partly filled plane, or with a warning of a field, did no better than predicting no change, and those with a gap of over 6 eV were about 1.2 eV off. The work and the dipole are unchecked. About a fifth of the library was added after this comparison: most of its magnets, ordered alloys and semimetals, every crystal of over 24 atoms, and those with Pr, Nd or a noble gas.", "properties": {"valence offset": {"bar": "missed, with a mean error in a change of 0.92 eV, against a bar of 0.35 and 1.76 for predicting no change", "least_change_taken_as_resolved": "0.95 eV"}, "conduction offset": {"bar": "missed, with a mean error in a change of 0.70 eV, against a bar of 0.35 and 1.42 for predicting no change", "least_change_taken_as_resolved": "0.95 eV"}}}, "known_limit": "Our DFT code often warns that a k-mesh, which is shifted off Γ, lacks the crystal's symmetry. For 107 bulk crystals with that warning, the HSE06 gaps were within 0.1 eV of VASP's. Its effect on the slabs is untested.", "warnings": ["InGaAs₂ is a small ordered cell, which stands for a crystal whose mixed atoms are usually disordered. Its gap and band edges may differ from a random one's by a few tenths of an eV.", "Nothing tests how far the two crystals would react in time, or whether this interface could be grown. Other faces, endings or oxygen contents can give very different values."], "caution": "Some of these results are doubtful; see the notes after them.", "substrate": {"formula": "InGaAs2", "space_group": "P-4m2", "lattice_lengths_A": [4.129, 4.129, 5.929], "face": "(112)", "cells_in_the_ending": 1, "outer_planes_before_relaxing": "InGaAs₂, InGaAs₂ at 2.2 Å", "on_the_relaxed_bare_face": "each element's outermost atom lies at a depth of 0.0 Å for As, 0.7 Å for In and 0.8 Å for Ga", "hse06_gap_eV": 0.56, "r2scan_rvv10_gap_without_spin_orbit_coupling_eV": 0.33, "spin_orbit_coupling_included": true, "bare_ionisation_energy_eV": 5.05, "bare_electron_affinity_eV": 4.49}, "film": {"formula": "BAs", "space_group": "F-43m", "lattice_lengths_A": [4.78, 4.78, 4.78], "face": "(110)", "cells_in_the_ending": 1, "outer_planes_before_relaxing": "BAs, BAs at 1.7 Å", "on_the_relaxed_bare_face": "each element's outermost atom lies at a depth of 0.0 Å for As and 0.5 Å for B", "note": "The lattice lengths are the unstrained crystal's, and the bare levels the strained film's.", "hse06_gap_eV": 1.75, "r2scan_rvv10_gap_without_spin_orbit_coupling_eV": 1.34, "spin_orbit_coupling_included": true, "bare_ionisation_energy_eV": 5.46, "bare_electron_affinity_eV": 3.7}, "fit": "3 cells of BAs(110) on 1 of InGaAs₂(112), with [1-1-2] along [1-10], in 48.6 Å² and 128 atoms; the film is strained by +0.5% and −0.3% in the plane and +0.1% along its normal", "values": {"valence_offset_eV": 0.32, "conduction_offset_eV": 1.52, "work_of_separation_J_per_m2": 1.36, "shortest_distance_across_A": 2.06, "interface_dipole_eV": 0.73, "alignment": "staggered (type II), with the lower conduction edge in InGaAs₂ and the higher valence edge in BAs"}, "standard_errors": {"valence_offset_eV": 0.2, "conduction_offset_eV": 0.2, "interface_dipole_eV": 0.2}, "definitions": {"valence_offset_eV": "The film's valence edge less the substrate's.", "conduction_offset_eV": "The film's conduction edge less the substrate's.", "work_of_separation_J_per_m2": "The energy to part the interface into two relaxed slabs, with the film still strained.", "shortest_distance_across_A": "The shortest distance between an atom of the substrate and one of the film.", "interface_dipole_eV": "How far joining raises the film's levels against the substrate's, from where a common vacuum level puts them.", "standard_errors": "Rough allowances for tied endings, a field in a slab, charge in r²SCAN's bands or a semimetal's gap on the k-mesh. They aren't statistical, and leave out the method's own error."}, "search": ["the learned potential PET-MAD, with D3's dispersion, relaxed 32 placings, and has a work of separation of 1.32 J/m² for this one", "InGaAs₂ ends, before relaxing and in one cell of its face, in InGaAs₂, InGaAs₂ at 2.2 Å", "BAs ends, before relaxing and in one cell of its face, in BAs, BAs at 1.7 Å", "InGaAs₂'s indices are on its ordered cell's axes, and its (112) is the (110) face of its parent zincblende"], "other_endings": [], "bonding": "shortest distance across 2.06 Å (B–As, the film's atom first); contacts within 1.17 times their covalent radii and 0.7 Å of both atoms' shortest: B–As 4.1 per nm² at 2.06–2.24 Å, B–In 2.1 per nm² at 2.27 Å, As–Ga 2.1 per nm² at 2.38 Å, As–As 2.1 per nm² at 2.66 Å, As–In 2.1 per nm² at 2.84 Å", "structure": {"cell_A": [[5.839, 0.0, 0.0], [0.0, 8.321, 0.0], [0.0, 0.0, 60.48]], "symbols": "As In Ga As As In Ga As As In Ga As As In Ga As As In Ga As As In Ga As As In Ga As As In Ga As As In Ga As As In Ga As As In Ga As B As B As B As B As B As B As B As B As B As B As B As B As B As B As B As B As B As B As B As B As B As B As B As B As B As B As B As B As B As B As B As B As B As B As B As B As B As B As B As B As B As B As", "substrate_atoms": 44, "positions_from_the_learned_potential_A": [[4.31, 1.68, 7.71], [5.43, 3.92, 8.45], [5.42, 8.0, 8.52], [4.08, 6.08, 7.87], [1.47, 7.96, 10.05], [2.94, 1.8, 9.99], [2.93, 5.97, 10.06], [1.48, 3.97, 10.22], [4.37, 5.92, 12.1], [5.82, 8.09, 12.22], [5.82, 3.9, 12.22], [4.33, 1.92, 12.24], [1.46, 3.85, 14.19], [2.92, 6.02, 14.28], [2.92, 1.86, 14.28], [1.46, 8.18, 14.36], [4.38, 1.8, 16.27], [5.84, 3.97, 16.36], [-0.0, 8.13, 16.36], [4.38, 6.13, 16.44], [1.46, 8.08, 18.35], [2.92, 1.92, 18.44], [2.92, 6.08, 18.44], [1.46, 4.09, 18.52], [4.38, 6.03, 20.43], [-0.0, 8.19, 20.52], [5.84, 4.03, 20.52], [4.38, 2.04, 20.6], [1.46, 3.98, 22.51], [2.92, 6.15, 22.6], [2.92, 1.98, 22.6], [1.46, 8.31, 22.68], [4.36, 1.96, 24.58], [0.02, 4.07, 24.65], [5.76, 8.28, 24.63], [4.39, 6.22, 24.81], [1.49, 8.2, 26.55], [3.01, 2.01, 26.82], [2.76, 6.17, 26.68], [1.4, 4.16, 26.86], [3.5, 5.74, 29.09], [1.01, 0.27, 29.04], [5.53, 4.32, 28.65], [4.88, 2.01, 28.69], [3.16, 6.95, 52.24], [1.37, 7.76, 52.77], [4.36, 1.55, 50.94], [4.38, 7.81, 50.93], [3.38, 7.1, 49.23], [1.43, 7.79, 49.24], [0.46, 7.1, 47.55], [4.36, 7.8, 47.55], [3.38, 7.1, 45.86], [1.44, 7.8, 45.86], [0.46, 7.1, 44.17], [4.36, 7.8, 44.17], [3.38, 7.1, 42.48], [1.44, 7.8, 42.47], [4.36, 1.55, 40.78], [4.36, 7.8, 40.78], [3.38, 7.1, 39.09], [1.44, 7.8, 39.09], [0.46, 7.1, 37.4], [4.36, 7.8, 37.4], [3.38, 7.1, 35.71], [1.44, 7.8, 35.71], [0.46, 7.1, 34.04], [4.36, 7.8, 34.03], [3.35, 7.06, 32.39], [1.43, 7.84, 32.38], [0.45, 7.14, 30.74], [4.31, 7.66, 30.7], [5.1, 4.17, 52.24], [3.32, 4.98, 52.77], [0.47, 7.1, 50.94], [0.49, 5.03, 50.93], [5.33, 4.32, 49.23], [3.38, 5.02, 49.24], [2.41, 4.33, 47.55], [0.46, 5.02, 47.55], [5.33, 4.33, 45.86], [3.38, 5.02, 45.86], [2.41, 4.33, 44.17], [0.46, 5.02, 44.17], [5.33, 4.33, 42.48], [3.38, 5.02, 42.47], [0.46, 7.1, 40.78], [0.46, 5.02, 40.78], [5.33, 4.33, 39.09], [3.38, 5.02, 39.09], [2.41, 4.33, 37.4], [0.46, 5.02, 37.4], [5.33, 4.33, 35.71], [3.38, 5.02, 35.71], [2.42, 4.31, 34.03], [0.48, 5.01, 34.02], [5.37, 4.32, 32.32], [3.43, 5.0, 32.36], [2.51, 4.44, 30.62], [0.59, 5.11, 30.7], [1.21, 1.4, 52.24], [5.26, 2.21, 52.77], [2.41, 4.32, 50.94], [2.43, 2.26, 50.93], [1.43, 1.55, 49.23], [5.33, 2.24, 49.24], [4.36, 1.55, 47.55], [2.41, 2.25, 47.55], [1.44, 1.55, 45.86], [5.33, 2.25, 45.86], [4.36, 1.55, 44.17], [2.41, 2.25, 44.17], [1.44, 1.55, 42.48], [5.33, 2.25, 42.47], [2.41, 4.33, 40.78], [2.41, 2.25, 40.78], [1.44, 1.55, 39.09], [5.33, 2.25, 39.09], [4.36, 1.55, 37.4], [2.41, 2.25, 37.4], [1.44, 1.55, 35.71], [5.33, 2.25, 35.71], [4.34, 1.56, 34.0], [2.4, 2.26, 34.02], [1.43, 1.6, 32.33], [5.3, 2.22, 32.27], [4.2, 1.51, 30.57], [2.32, 2.27, 30.58]], "relaxed_positions_A": [[4.31, 1.68, 7.71], [5.43, 3.92, 8.45], [5.42, 8.0, 8.52], [4.08, 6.08, 7.87], [1.47, 7.96, 10.05], [2.94, 1.8, 9.99], [2.93, 5.97, 10.06], [1.48, 3.97, 10.22], [4.37, 5.92, 12.1], [5.82, 8.09, 12.22], [5.82, 3.9, 12.22], [4.33, 1.92, 12.24], [1.46, 3.85, 14.19], [2.92, 6.02, 14.28], [2.92, 1.86, 14.28], [1.46, 8.18, 14.36], [4.38, 1.8, 16.27], [5.84, 3.97, 16.36], [0.0, 8.13, 16.36], [4.38, 6.13, 16.44], [1.46, 8.08, 18.35], [2.92, 1.92, 18.44], [2.92, 6.08, 18.44], [1.46, 4.09, 18.52], [4.38, 6.03, 20.43], [0.0, 8.19, 20.52], [5.84, 4.03, 20.52], [4.38, 2.04, 20.6], [1.46, 3.98, 22.51], [2.92, 6.15, 22.6], [2.92, 1.98, 22.6], [1.46, 8.31, 22.68], [4.34, 1.96, 24.59], [0.01, 4.06, 24.65], [5.77, 8.29, 24.64], [4.4, 6.23, 24.8], [1.5, 8.21, 26.54], [3.01, 2.01, 26.86], [2.76, 6.17, 26.68], [1.4, 4.16, 26.85], [3.48, 5.72, 29.07], [1.05, 0.22, 29.05], [5.49, 4.32, 28.65], [4.91, 1.97, 28.7], [3.15, 6.94, 52.26], [1.37, 7.75, 52.78], [4.35, 1.54, 50.96], [4.37, 7.8, 50.94], [3.37, 7.09, 49.24], [1.43, 7.78, 49.25], [0.46, 7.09, 47.56], [4.35, 7.79, 47.56], [3.38, 7.09, 45.87], [1.43, 7.79, 45.87], [0.46, 7.09, 44.18], [4.35, 7.79, 44.18], [3.38, 7.09, 42.49], [1.43, 7.79, 42.49], [4.35, 1.55, 40.8], [4.35, 7.79, 40.8], [3.38, 7.09, 39.1], [1.43, 7.79, 39.1], [0.46, 7.09, 37.41], [4.35, 7.79, 37.41], [3.38, 7.09, 35.72], [1.43, 7.79, 35.72], [0.45, 7.09, 34.05], [4.35, 7.79, 34.05], [3.35, 7.06, 32.4], [1.42, 7.82, 32.39], [0.45, 7.14, 30.73], [4.31, 7.65, 30.71], [5.1, 4.16, 52.26], [3.31, 4.98, 52.78], [0.46, 7.09, 50.96], [0.48, 5.03, 50.94], [5.32, 4.31, 49.24], [3.37, 5.01, 49.25], [2.4, 4.32, 47.56], [0.46, 5.02, 47.56], [5.32, 4.32, 45.87], [3.38, 5.02, 45.87], [2.4, 4.32, 44.18], [0.46, 5.02, 44.18], [5.32, 4.32, 42.49], [3.38, 5.02, 42.49], [0.46, 7.09, 40.8], [0.46, 5.02, 40.8], [5.32, 4.32, 39.1], [3.38, 5.02, 39.1], [2.4, 4.32, 37.41], [0.46, 5.02, 37.41], [5.32, 4.32, 35.72], [3.38, 5.02, 35.72], [2.41, 4.3, 34.04], [0.47, 5.0, 34.03], [5.36, 4.31, 32.32], [3.42, 5.0, 32.36], [2.5, 4.42, 30.61], [0.59, 5.1, 30.69], [1.2, 1.39, 52.26], [5.26, 2.2, 52.78], [2.41, 4.32, 50.96], [2.42, 2.25, 50.94], [1.43, 1.54, 49.24], [5.32, 2.24, 49.25], [4.35, 1.55, 47.56], [2.4, 2.24, 47.56], [1.43, 1.55, 45.87], [5.32, 2.24, 45.87], [4.35, 1.55, 44.18], [2.4, 2.24, 44.18], [1.43, 1.55, 42.49], [5.32, 2.24, 42.49], [2.4, 4.32, 40.8], [2.4, 2.24, 40.8], [1.43, 1.55, 39.1], [5.32, 2.24, 39.1], [4.35, 1.55, 37.41], [2.4, 2.24, 37.41], [1.43, 1.55, 35.72], [5.32, 2.24, 35.72], [4.34, 1.55, 34.01], [2.39, 2.24, 34.03], [1.42, 1.59, 32.34], [5.29, 2.21, 32.28], [4.2, 1.48, 30.57], [2.33, 2.25, 30.58]], "largest_force_eV_per_A": 0.032}, "notes_on_the_results": {"warnings": ["In r²SCAN's narrower gaps the two crystals' bands overlap, so charge that passes between them may make the offsets too small."]}, "run_times": ["structure search with the learned potential PET-MAD and D3 (128 atoms): 337 s on 16 vCPUs (AMD EPYC).", "r²SCAN+rVV10 potentials and edges of a bulk crystal in our DFT code, 2 runs (2 to 4 atoms): 4 to 6 s each on 16 vCPUs (AMD EPYC).", "HSE06 band edges of a bulk crystal in our DFT code, 2 runs (2 to 4 atoms): 7 to 8 s each on 16 vCPUs (AMD EPYC, Intel Xeon).", "r²SCAN+rVV10 relaxation of a slab in our DFT code, 3 runs (44 to 128 atoms): 69 to 727 s each on 16 vCPUs (Intel Xeon).", "r²SCAN+rVV10 single point of a slab in our DFT code, 3 runs (44 to 128 atoms): 68 to 266 s each on 16 vCPUs (Intel Xeon)."]}